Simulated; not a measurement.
{"series": "Ordered monolayers: R = 11-hydroxyundecyl; bare Mo(110); 4.77 molecules per nm²", "what_changes": "the head", "about": "These values are gathered from the members' own records, and the series may have further members that aren't given here. A pair of members is compared in the methods that have both. The methods disagree on it if two put it in opposite orders, each by more than any stated margin, and it's otherwise too close to tell if one is within that margin. Signs are counted likewise. A percentage is null where the mean size is within the margin. Agreement between methods doesn't show that they're right.", "quantities": [{"quantity": "the energy of the equation, per molecule, in eV", "methods_and_checks": ["Plane-wave PAW DFT in VASP 6.6.1, at 0 K with no vibrations. rev-vdW-DF2 relaxed the structures, and r²SCAN+rVV10, optB88-vdW and BEEF-vdW are single points on those. These calculations missed our marks against measured monolayers, as their changes of work function are off by 69 to 87%, mostly too negative, and their energies are unchecked. A second, harder search of 55 random layers found a packing over 0.1 eV lower for 3 of them, by up to 0.3 eV (16%). It moved their changes of work function, which depend strongly on the packing, by about 0.14 eV (12%) on average, and by up to 1.6 eV."], "members": [{"member": "R–COOH → RCOO* + ½ H₂", "note": "A carboxylate has bent over, and binds through its carbon too, with two single C–O bonds. Its dipole is unlike the upright form's.", "rev-vdW-DF2": -3.26, "r²SCAN+rVV10": -3.44, "optB88-vdW": -3.68, "BEEF-vdW": -2.45}, {"member": "R–PO(OH)₂ → RPO₃H* + ½ H₂", "rev-vdW-DF2": -3.78, "r²SCAN+rVV10": -4.05, "optB88-vdW": -4.28, "BEEF-vdW": -3.09}, {"member": "R–SH → RS* + ½ H₂", "rev-vdW-DF2": -3.37, "r²SCAN+rVV10": -3.56, "optB88-vdW": -3.7, "BEEF-vdW": -2.88}], "agreement": {"margin": 0.1, "all methods": {"on_each_member's_sign": {"agree": 3, "disagree": 0}, "on_each_pair's_order": {"agree": 2, "disagree": 0, "too_close_to_tell": 1}}, "r²SCAN+rVV10 against rev-vdW-DF2": {"on_each_member's_sign": {"agree": 3, "disagree": 0}, "on_each_pair's_order": {"agree": 3, "disagree": 0}, "mean_difference": -0.213, "mean_absolute_difference_as_percent_of_the_mean_size": 6.1, "mean_absolute_difference_in_changes_between_members_as_percent_of_their_mean_size": 17.3}, "optB88-vdW against rev-vdW-DF2": {"on_each_member's_sign": {"agree": 3, "disagree": 0}, "on_each_pair's_order": {"agree": 2, "disagree": 0, "too_close_to_tell": 1}, "mean_difference": -0.417, "mean_absolute_difference_as_percent_of_the_mean_size": 12.0, "mean_absolute_difference_in_changes_between_members_as_percent_of_their_mean_size": 32.7}, "BEEF-vdW against rev-vdW-DF2": {"on_each_member's_sign": {"agree": 3, "disagree": 0}, "on_each_pair's_order": {"agree": 3, "disagree": 0}, "mean_difference": 0.663, "mean_absolute_difference_as_percent_of_the_mean_size": 19.1, "mean_absolute_difference_in_changes_between_members_as_percent_of_their_mean_size": 61.5}}}, {"quantity": "the change of work function, in eV", "methods_and_checks": ["Plane-wave PAW DFT in VASP 6.6.1, at 0 K with no vibrations. rev-vdW-DF2 relaxed the structures, and r²SCAN+rVV10, optB88-vdW and BEEF-vdW are single points on those. These calculations missed our marks against measured monolayers, as their changes of work function are off by 69 to 87%, mostly too negative, and their energies are unchecked. A second, harder search of 55 random layers found a packing over 0.1 eV lower for 3 of them, by up to 0.3 eV (16%). It moved their changes of work function, which depend strongly on the packing, by about 0.14 eV (12%) on average, and by up to 1.6 eV."], "members": [{"member": "R–COOH → RCOO* + ½ H₂", "note": "A carboxylate has bent over, and binds through its carbon too, with two single C–O bonds. Its dipole is unlike the upright form's.", "rev-vdW-DF2": -0.31, "r²SCAN+rVV10": -0.35, "optB88-vdW": -0.23, "BEEF-vdW": -0.11}, {"member": "R–PO(OH)₂ → RPO₃H* + ½ H₂", "rev-vdW-DF2": -2.33, "r²SCAN+rVV10": -2.41, "optB88-vdW": -2.29, "BEEF-vdW": -2.14}, {"member": "R–SH → RS* + ½ H₂", "rev-vdW-DF2": -2.75, "r²SCAN+rVV10": -2.84, "optB88-vdW": -2.7, "BEEF-vdW": -2.55}], "agreement": {"margin": 0.3, "all methods": {"on_each_member's_sign": {"agree": 2, "disagree": 0, "too_close_to_tell": 1}, "on_each_pair's_order": {"agree": 3, "disagree": 0}}, "r²SCAN+rVV10 against rev-vdW-DF2": {"on_each_member's_sign": {"agree": 3, "disagree": 0}, "on_each_pair's_order": {"agree": 3, "disagree": 0}, "mean_difference": -0.07, "mean_absolute_difference_as_percent_of_the_mean_size": 3.9, "mean_absolute_difference_in_changes_between_members_as_percent_of_their_mean_size": 2.0}, "optB88-vdW against rev-vdW-DF2": {"on_each_member's_sign": {"agree": 2, "disagree": 0, "too_close_to_tell": 1}, "on_each_pair's_order": {"agree": 3, "disagree": 0}, "mean_difference": 0.0567, "mean_absolute_difference_as_percent_of_the_mean_size": 3.2, "mean_absolute_difference_in_changes_between_members_as_percent_of_their_mean_size": 1.6}, "BEEF-vdW against rev-vdW-DF2": {"on_each_member's_sign": {"agree": 2, "disagree": 0, "too_close_to_tell": 1}, "on_each_pair's_order": {"agree": 3, "disagree": 0}, "mean_difference": 0.197, "mean_absolute_difference_as_percent_of_the_mean_size": 10.9, "mean_absolute_difference_in_changes_between_members_as_percent_of_their_mean_size": 0.4}}}]}